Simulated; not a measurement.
{"reaction": "Ru(PhEt) + SiH2Cl2 → RuH(SiHCl2)(PhEt)", "what": "Oxidative addition in the gas: the metal inserts into the Si–H bond of SiH2Cl2.", "abbreviations": {"PhEt": "ethylbenzene, C8H10"}, "about": "One reaction of two uncharged molecules in the gas. The first is a precursor for atomic layer or chemical vapour deposition, a fragment of one or the product of its earlier exchanges, and the other a co-reactant, etchant, by-product or radical that it may meet. Such reactions run where doses overlap, and are only analogues of those on a surface. The reaction was listed by rule, so the same pair may react faster in another way, and its molecules may never have been made. Each is taken as a monomer, though some, such as BH3 and many of Al's, dimerise. Formulas show which atoms are joined, and no multiple bonds.", "method": {"program": "PySCF 2.15.1, in Gaussian basis sets with density fitting. Elements beyond Kr have scalar-relativistic core potentials, and lighter ones no relativity.", "search": "The learned potential OrbMol-v2 searched each molecule's shapes, conformers and spins. It sought the path from random guesses with the bonds half made, and by drawing the free molecules together, and followed each saddle down on both sides. Isomers of one complex are taken to interconvert freely.", "structures": "The lowest few forms of each molecule and the lowest path's saddles were relaxed in ωB97X-D3(BJ), in def2-TZVP with def2-SVP on C and H. So were that path's intermediates, and the reactants' complex and the deepest one where the potential binds them by over 34 kJ/mol, in one whole spin. That functional also gave the harmonic vibrations (by finite differences), the dipoles, the Mayer bond orders and the Hirshfeld charges, whose free atoms are spherical, spin-restricted Hartree–Fock ones. A structure that is marked as repeated is ωB97X-V's instead, as are its vibrations.", "energies": "Single points on those structures in def2-TZVPD, with no counterpoise correction. ωB97M-V is the main method, and each molecule has the spin that is lowest in it. Open shells are unrestricted, and so is a singlet saddle, pair's complex or molecule with a partly filled d shell, where ωB97X-D3(BJ) finds that lower. Those states were tested for stability only in that functional, from which the others start. The d⁰ molecules of Cr, Ru and Os were tested too, unless a doubt says otherwise, but are taken as open shells only where all four functionals prefer that by 8 kJ/mol or more, since exact exchange favours it. Other singlet molecules are restricted and untested. r²SCAN has no exact exchange, and usually puts barriers too low. Spin–orbit coupling is left out, but for the levels of free O, OH and halogen atoms, which are from separate first-order PBE0 runs in our DFT code.", "thermal_terms": "Ideal gases at 1 bar, of rigid rotors with unscaled harmonic vibrations, each in one conformer. The entropy of modes under about 100 cm⁻¹ is damped by Grimme's formula. All the methods share these terms.", "rates": "Transition-state theory from the free reactants over each saddle, with Eckart's tunnelling. That is in series with their meeting, as hard spheres 5 Å across, and with the products' parting, by detailed balance with such a meeting (or for a single product, with its falling apart at kT/h). They're forward rates, in the limit of high pressure, with any complex in a steady state. An error of 10 kJ/mol changes one eightfold at 300 °C. The shared entropies' error can be tenfold too, and isn't in the spread."}, "known_errors": ["Against measurements on small molecules, ωB97M-V missed three of our five marks. Its reaction enthalpies are off by 7 kJ/mol on average (8%) in 27 cases with no transition metal, which passed, and by 20 (24%) in 14 with one, which missed. Its 16 rates of abstraction are off threefold on average, which passed. Its 12 other rates are off twentyfold, and their changes between like cases by 106%, which missed. The worst are its only two of transition metals: Ti(NMe2)4 with NH3 is ten million times too slow, for no known reason, and Fe(CO)4 with H2, which changes spin, 20,000 times too fast. Its 20 activation energies are off by 7 kJ/mol (42%), which missed. In that order CCSD(T), which lacks that Ti case, is off by 6%, 16%, elevenfold, eightfold and 21%. Four more cases have no calculated rate. Nearly all the rates are of silanes and germanes, and none is of Mo, W, Ru, Rh or Ir, nor of an exchange between centres, a silylation, an addition to an oxo or a transfer of O.", "In 47 random cases with a rate, most of them small, a separate search from other random starts gave one over ten times higher in 1 (2%), by 300,000 times, and over ten times lower in 2.", "DFT refines only the potential's lowest saddle for a stage, unless that fails. "], "molecules": {"Ru(PhEt)": {"repeated": "So it was repeated in ωB97X-V, which gave any structure and vibrations here. ", "spin": "triplet", "other_spins_over_it_kJ_mol": {"singlet, as one determinant that mixes spins (⟨S²⟩ is 1.01 in ωB97M-V), so the pure spin's gap can be twice this": {"ωB97M-V": 33.5, "PW6B95-D3(BJ)": 30.1, "PBE0-D3(BJ)": 32.8, "r²SCAN-D4": 36.8}}, "charges_e": ["Ru +0.20"], "dipole_D": 0.59, "symmetry_number": 1}, "SiH2Cl2": {"spin": "singlet", "reacting_bonds": ["Si–H 1.47 Å, order 0.94"], "charges_e": ["Si +0.35"], "dipole_D": 1.23, "symmetry_number": 2}, "RuH(SiHCl2)(PhEt)": {"spin": "singlet", "reacting_bonds": ["Ru–Si 2.22 Å, order 0.98", "Ru–H 1.61 Å, order 0.76"], "charges_e": ["Ru +0.16"], "dipole_D": 4.24, "symmetry_number": 1}}, "the_parted_bond_in_the_product": "Si–H 2.22 Å, order 0.17", "reaction_enthalpy_at_298_K_kJ_mol": {"ωB97M-V": -249.5, "PW6B95-D3(BJ)": -252.6, "PBE0-D3(BJ)": -256.0, "r²SCAN-D4": -275.6, "range": "26.1 kJ/mol, 10% of their mean size", "signs": "agree"}, "of_which_zero_point_kJ_mol": 8.8, "reaction_entropy_at_298_K_J_mol_K": -194.5, "ωB97M-V_reaction_free_energy_at_1_bar_kJ_mol": {"100 °C": -176.3, "200 °C": -156.1, "300 °C": -136.1, "400 °C": -116.1}, "paths": [{"whole_spin": "singlet", "tries": 76, "path": "The lowest found. A lower one may exist.", "stages": [{"no_barrier": "On the potential the free reactants can fall together into the product with no barrier. ωB97X-D3(BJ) single points at 23 places on that approach, from +43 to -268 kJ/mol over those molecules in their lowest spins, show none over 4 kJ/mol, though one between two of them wouldn't show, and that functional and basis tend to bind more than ωB97M-V does."}]}, {"whole_spin": "triplet", "tries": 100, "path": "The lowest found. A lower one may exist.", "stages": [{"no_barrier": "On the potential the free reactants can fall together into the product with no barrier. ωB97X-D3(BJ) single points at 18 places on that approach, from -21 to -169 kJ/mol over those molecules in their lowest spins, show none over 4 kJ/mol, though one between two of them wouldn't show, and that functional and basis tend to bind more than ωB97M-V does."}]}], "rates": {"whole_spin": "singlet", "no_saddle": "The methods enter only by the reaction's free energy, so their agreement says nothing of the rate's error.", "°C": [100, 200, 300, 400], "log10_rate_constant_cm3_per_molecule_and_s": {"hard spheres": [-9.6, -9.5, -9.5, -9.4]}, "ωB97M-V_log10_chance_per_collision": [0.0, 0.0, 0.0, 0.0], "ωB97M-V_limited_at_300_°C_by": "the reactants' meeting, so this is only a ceiling, and the need to line up can make the real rate far lower"}, "doubts": ["A single product has to lose its energy in collisions, so at a reactor's low pressure the rate can be far lower, or the product may fall apart in another way.", "Some of these results are doubtful; see the notes after them."], "notes_on_the_results": {"doubts": ["The rate is the singlet path's, which the reactants in their lowest spins can reach only by a change of spin. That crossing wasn't calculated, and can make it far slower.", "In the product an atom bridges the metal and a Si (Si–Cl 2.18 Å, order 0.81), which its formula doesn't show."]}, "run_times": ["search over shapes, conformers and spins, with the learned potential OrbMol-v2, 3 runs (5 to 24 atoms): 13 to 181 s each on 4 vCPUs (AMD EPYC, Intel Xeon).", "ωB97X-D3(BJ) relaxations and vibrations, and single points in four functionals, in PySCF, 2 runs (19 to 24 atoms): 3,535 to 6,284 s each on 16 vCPUs (AMD EPYC, Intel Xeon).", "ωB97X-D3(BJ) relaxations and vibrations, and single points in four functionals, in PySCF (5 atoms): 66 s on 4 vCPUs (AMD EPYC).", "search for a reaction's path, with the learned potential OrbMol-v2, 2 runs (24 atoms): 477 to 626 s each on 16 vCPUs (AMD EPYC, Intel Xeon).", "ωB97X-D3(BJ) single points along a path, in PySCF, 2 runs (24 atoms): 1,840 to 5,040 s each on 16 vCPUs (AMD EPYC, Intel Xeon).", "ωB97X-D3(BJ) relaxation of a complex, its vibrations, and single points in four functionals, in PySCF (24 atoms): 4,537 s on 16 vCPUs (AMD EPYC).", "ωB97X-V relaxations and vibrations, and single points in four functionals, in PySCF (19 atoms): 1,352 s on 32 vCPUs (AMD EPYC)."]}